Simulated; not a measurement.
{"formula": "SnAs2O7", "space_group": "P2_1/c", "property": "Bader charges", "method": {"name": "r²SCAN, with Bader's analysis of the density", "program": "our DFT code", "known_error": "In our tests on over 100 crystals, our DFT code's and VASP's mean charges of an element differed by 0.01 e in the median, and by about 0.3 e at most, in perchlorates, where our DFT code's match a calculation with all the electrons."}, "notes": ["Sites are numbered by element in the order of the structure's list, and are given only where an element's atoms differ by 0.05 e or more.", "A Bader charge is not an oxidation state: in a salt it's usually smaller, and in an alloy it also counts how the atoms share the space.", "Our own script averages the atoms' charges, and gives any maximum of the density on a bond between two like atoms of a non-metal or metalloid to those atoms.", "The values leave out spin–orbit coupling.", "The remaining notes are on the crystal's structure and ground state.", "The gap in r²SCAN is typically 20 to 30% too narrow, by our tests."], "caution": "The crystal's structure or ground state is in some doubt; see the notes after the results.", "structure": {"cell": {"a": 5.163, "b": 13.093, "c": 9.683, "beta": 121.03}, "sites": [["Sn", "4e", 0.1447, 0.154, 0.3453], ["As", "4e", 0.262, 0.6868, 0.5647], ["As", "4e", 0.3745, 0.0159, 0.6918], ["O", "4e", 0.0497, 0.1801, 0.1166], ["O", "4e", 0.1415, 0.5303, 0.2484], ["O", "4e", 0.2009, 0.7468, 0.1926], ["O", "4e", 0.22, 0.1165, 0.5692], ["O", "4e", 0.3122, 0.5598, 0.6318], ["O", "4e", 0.4191, 0.2192, 0.9292], ["O", "4e", 0.4848, 0.5731, 0.1101]], "relaxed_in": "r²SCAN", "starting_structure": "a guess, made by putting other elements into another crystal's structure, and relaxing or resizing it with learned potentials"}, "values": {"mean_charges_e": {"Sn": 2.72, "As": 2.89, "O": -1.22}, "charges_of_unlike_sites_e": {"O1": -1.21, "O2": -1.22, "O3": -1.21, "O4": -1.23, "O5": -1.18, "O6": -1.21, "O7": -1.24}, "mean_basin_volumes_Å3": {"Sn": 9.6, "As": 7.7, "O": 16.1}}, "ground_state": {"method": "r²SCAN", "program": "our DFT code", "energy_above_hull_meV_per_atom": 0, "magnetic_order": "none"}, "notes_on_the_results": {"notes": ["The remaining notes are on the crystal's structure and ground state.", "Learned potentials relaxed some other structures of this formula and put them higher, and DFT didn't calculate them, so one may still be lower."]}, "run_times": {"this_property": ["Our DFT code, r²SCAN single point with Bader charges (40 atoms, 72 k-points): 33 s on 16 vCPUs (AMD EPYC)."]}}